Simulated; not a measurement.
{"material": "Pm-3m ScAl₃(110) on I-42d AgInS₂(110)", "family": "metals on semiconductors and insulators", "design": {"substrate": "AgInS2", "film": "ScAl3", "fit": 1}, "method": "One abrupt interface between two stoichiometric slabs in vacuum, at 0 K, with the film strained to the substrate. Indices are on the axes of each space group's standard setting. Each crystal was relaxed beforehand in r²SCAN+rVV10 in VASP. The learned potential PET-MAD ranked its faces and endings, and with D3 chose the arrangement, and but for magnetic metals and some other magnets set the film's thinning and inner displacements and each slab's far face, which DFT holds as they are. r²SCAN+rVV10 in our DFT code (PAW, 480 eV, dipole correction) relaxed up to 6 Å on each side of the interface, and the same atoms of each slab alone, for up to three pairs of endings. The values are those of the pair with the highest work of separation less the cost of its two cuts, which is the potential's less what the bare slabs gain in DFT. Band edges are those of the unstrained bulk crystals in HSE06, plus any spin–orbit shift from r²SCAN in VASP, lined up by the atoms' potentials in each slab's middle, and followed to the interface along any field there.", "check_against_measurements": {"summary": "The barriers were compared with published measurements on 249 pairs, whatever face was measured and with a pair's two barriers related by its measured gap, and were 0.45 eV off for electrons and 0.53 for holes (root mean square), with the largest misses on wide gaps. Their differences between two substrates under one metal beat predicting none, though for electrons only narrowly without the gaps of over 5 eV, but those between two metals on one substrate didn't: they were 0.44 eV off against 0.38, though 70% of those measured at 0.2 eV or more had the right sign. The works were compared with those of 62 pairs, mostly from liquid drops on ceramics or glass and then raised by 28% (the median by which the solid metals' calculated surface energies exceed their liquids' measured surface tensions), and were 0.76 J/m² too high on average, most of all on nitrides, SiC and diamond, and their differences were worse than predicting none (1.04 against 0.54 J/m²). The dipole is unchecked. Where two metals' barriers were calculated to differ by 0.65 eV or more, the measured difference was typically a third of that, so a ranking of metals is the calculation's, and may not hold in real contacts. The 25 electron barriers that were calculated at 0.6 eV or less, with 1.5 eV or more for holes, were 0.5 eV too low on average. About a fifth of the library was added after this comparison: most of its magnets, ordered alloys and semimetals, every crystal of over 24 atoms, and those with Pr, Nd or a noble gas. Eleven electron barriers with those metals, seven of them Cr's, were then 0.77 eV off, or 0.43 without Cr on BN, which was 2.2 eV too low. Three more were stopped unfinished.", "properties": {"electron barrier": {"bar": "missed, with an error in a change of substrate of 0.63 eV, against a bar of 0.40 and 1.31 for predicting no change", "least_change_taken_as_resolved": "0.65 eV"}, "hole barrier": {"bar": "missed, with an error in a change of substrate of 0.80 eV, against a bar of 0.40 and 1.71 for predicting no change", "least_change_taken_as_resolved": "0.8 eV"}}, "failed": {"a barrier's change between two metals on one substrate": "an error of 0.44 eV, against a bar of 0.40 and 0.38 for predicting no change", "work of separation": "an error in a change of 1.04 J/m², against a bar of 0.45 and 0.54 for predicting no change"}}, "known_limit": "Against measurements of liquid metals on crystals with a gap, this method's works of separation did worse than predicting no change. They are those of ideal, clean faces, and can be many times the measured ones, above all on diamond, SiC and nitrides. Our DFT code often warns that a k-mesh, which is shifted off Γ, lacks the crystal's symmetry. For 107 bulk crystals with that warning, the HSE06 gaps were within 0.1 eV of VASP's. Its effect on the slabs is untested.", "warnings": ["Nothing tests how far the two crystals would react in time, or whether this interface could be grown. Other faces, endings or oxygen contents can give very different values."], "caution": "Some of these results are doubtful; see the notes after them.", "substrate": {"formula": "AgInS2", "space_group": "I-42d", "lattice_lengths_A": [5.877, 5.877, 11.228], "face": "(110)", "cells_in_the_ending": 1, "outer_planes_before_relaxing": "AgInS₂, AgInS₂ at 2.1 Å", "on_the_relaxed_bare_face": "each element's outermost atom lies at a depth of 0.0 Å for S, 1.0 Å for In and 1.0 Å for Ag", "hse06_gap_eV": 1.45, "r2scan_rvv10_gap_without_spin_orbit_coupling_eV": 0.78, "spin_orbit_coupling_included": true, "bare_ionisation_energy_eV": 6.36, "bare_electron_affinity_eV": 4.9}, "film": {"formula": "ScAl3", "space_group": "Pm-3m", "lattice_lengths_A": [4.079, 4.079, 4.079], "face": "(110)", "cells_in_the_ending": 1, "outer_planes_before_relaxing": "ScAl, Al₂ at 1.4 Å, ScAl at 2.9 Å", "on_the_relaxed_bare_face": "each element's outermost atom lies at a depth of 0.0 Å for Sc and 0.0 Å for Al", "note": "The lattice lengths are the unstrained crystal's, and the bare levels the strained film's.", "bare_work_function_eV": 3.6}, "fit": "2 cells of ScAl₃(110) on 1 of AgInS₂(110), with [1-1-1] along [1-11], in 46.7 Å² and 76 atoms; the film is strained by +1.9% and −2.7% in the plane and +0.2% along its normal", "values": {"electron_barrier_eV": -0.13, "hole_barrier_eV": 1.58, "work_of_separation_J_per_m2": 1.72, "shortest_distance_across_A": 2.37, "interface_dipole_eV": -1.18}, "standard_errors": {"electron_barrier_eV": 0.2, "hole_barrier_eV": 0.2, "interface_dipole_eV": 0.2}, "definitions": {"electron_barrier_eV": "The substrate's conduction edge less the Fermi level.", "hole_barrier_eV": "The Fermi level less the substrate's valence edge.", "work_of_separation_J_per_m2": "The energy to part the interface into two relaxed slabs, with the film still strained.", "shortest_distance_across_A": "The shortest distance between an atom of the substrate and one of the film.", "interface_dipole_eV": "How far joining raises the film's levels against the substrate's, from where a common vacuum level puts them.", "standard_errors": "Rough allowances for tied endings, a field in a slab, charge in r²SCAN's bands or a semimetal's gap on the k-mesh. They aren't statistical, and leave out the method's own error."}, "search": ["the learned potential PET-MAD, with D3's dispersion, relaxed 32 placings of 2 pairs of endings, and has a work of separation of 1.91 J/m² for this one", "AgInS₂ ends, before relaxing and in one cell of its face, in AgInS₂, AgInS₂ at 2.1 Å", "ScAl₃ ends, before relaxing and in one cell of its face, in ScAl, Al₂ at 1.4 Å, ScAl at 2.9 Å"], "other_endings": ["in the same DFT with ScAl₃ ending in Al₂, ScAl at 1.4 Å, Al₂ at 2.9 Å, which ranks 0.25 J/m² behind: electron barrier −0.24 eV, hole barrier 1.70 eV, dipole −0.60 eV and work of separation 1.47 J/m², with a bare work function of 4.06 eV for ScAl₃ and Al–S nearest across (its joined cell's furthest atom, of Ag, moved 1.12 Å; less sure, for charge in r²SCAN's own bands, a negative barrier and the start of a reaction or of mixing)"], "bonding": "shortest distance across 2.37 Å (Al–S, the film's atom first); contacts within 1.17 times their covalent radii and 0.7 Å of both atoms' shortest: Al–S 4.3 per nm² at 2.37–2.38 Å, Sc–S 4.3 per nm² at 2.45–2.51 Å, Al–Ag 6.4 per nm² at 2.64–2.83 Å, Al–In 6.4 per nm² at 2.89–3.07 Å, Sc–Ag 4.3 per nm² at 2.99–3.10 Å, Sc–In 4.3 per nm² at 3.08–3.10 Å", "structure": {"cell_A": [[6.985, 0.0, 0.0], [-2.04, 6.68, 0.0], [0.0, 0.0, 46.08]], "symbols": "S Ag In S S Ag In S S Ag In S S Ag In S S Ag In S S Ag In S S Ag In S S Ag In S S Ag In S S Ag In S S Ag In S Al Al Sc Al Al Al Sc Al Al Al Sc Al Al Al Sc Al Al Al Sc Al Al Al Sc Al Al Al Sc Al Al Al Sc Al", "substrate_atoms": 44, "positions_from_the_learned_potential_A": [[2.33, 0.76, 6.53], [2.69, 2.94, 7.58], [-1.61, 6.46, 7.54], [4.9, 4.12, 7.04], [5.76, 0.76, 9.05], [3.2, 0.15, 8.8], [5.97, 3.22, 9.06], [1.25, 4.23, 9.17], [4.82, 4.1, 11.09], [-2.02, 6.64, 11.15], [2.47, 3.36, 11.14], [2.4, 0.87, 11.15], [1.37, 4.21, 13.17], [5.96, 3.34, 13.21], [3.49, 0.0, 13.21], [5.83, 0.8, 13.25], [2.34, 0.8, 15.25], [2.47, 3.34, 15.29], [6.98, 0.0, 15.29], [4.86, 4.21, 15.33], [5.88, 0.87, 17.32], [3.49, 0.0, 17.37], [5.96, 3.34, 17.37], [1.32, 4.14, 17.41], [4.81, 4.14, 19.4], [6.98, 0.0, 19.45], [2.47, 3.34, 19.45], [2.39, 0.87, 19.49], [1.37, 4.21, 21.48], [5.96, 3.34, 21.52], [3.49, 0.0, 21.52], [5.83, 0.8, 21.57], [2.39, 0.68, 23.65], [2.57, 3.14, 23.39], [0.01, 0.04, 23.6], [4.82, 4.25, 23.61], [5.85, 0.93, 25.63], [1.3, 6.54, 25.94], [-0.93, 3.39, 25.53], [1.44, 4.08, 25.49], [5.58, 4.6, 27.7], [6.49, 0.46, 28.06], [1.83, 3.78, 27.94], [3.18, 1.42, 27.87], [1.68, 3.84, 39.55], [4.0, 2.13, 39.55], [4.07, 4.66, 38.11], [1.81, 6.32, 38.38], [3.97, 2.14, 36.73], [1.7, 3.83, 36.73], [1.81, 6.33, 35.29], [4.07, 4.65, 35.27], [1.7, 3.83, 33.82], [3.96, 2.16, 33.83], [4.07, 4.67, 32.36], [1.81, 6.33, 32.4], [3.95, 2.18, 31.0], [1.63, 3.83, 30.98], [1.75, 6.37, 29.52], [4.01, 4.78, 29.46], [6.19, 0.5, 39.55], [-0.51, 5.47, 39.55], [1.6, 1.31, 38.11], [-0.66, 2.98, 38.38], [-0.54, 5.48, 36.73], [6.21, 0.49, 36.73], [-0.66, 2.99, 35.29], [1.6, 1.31, 35.27], [6.21, 0.49, 33.82], [-0.55, 5.49, 33.82], [1.59, 1.32, 32.38], [-0.66, 2.99, 32.41], [-0.55, 5.52, 30.98], [6.17, 0.5, 30.89], [-0.75, 3.04, 29.52], [1.48, 1.36, 29.5]], "relaxed_positions_A": [[2.33, 0.76, 6.53], [2.69, 2.94, 7.58], [-1.61, 6.46, 7.54], [4.9, 4.12, 7.04], [5.76, 0.76, 9.05], [3.2, 0.15, 8.8], [5.97, 3.22, 9.06], [1.25, 4.23, 9.17], [4.82, 4.1, 11.09], [-2.02, 6.64, 11.15], [2.47, 3.36, 11.14], [2.4, 0.87, 11.15], [1.37, 4.21, 13.17], [5.96, 3.34, 13.21], [3.49, 0.0, 13.21], [5.83, 0.8, 13.25], [2.34, 0.8, 15.25], [2.47, 3.34, 15.29], [6.98, 0.0, 15.29], [4.86, 4.21, 15.33], [5.88, 0.87, 17.32], [3.49, 0.0, 17.37], [5.96, 3.34, 17.37], [1.32, 4.14, 17.41], [4.81, 4.14, 19.4], [6.98, 0.0, 19.45], [2.47, 3.34, 19.45], [2.39, 0.87, 19.49], [1.37, 4.21, 21.48], [5.96, 3.34, 21.52], [3.49, 0.0, 21.52], [5.83, 0.8, 21.57], [2.38, 0.67, 23.63], [2.56, 3.14, 23.41], [-0.0, 0.01, 23.61], [4.83, 4.22, 23.61], [5.83, 0.89, 25.62], [1.31, 6.49, 25.92], [-0.94, 3.35, 25.55], [1.42, 4.05, 25.5], [5.55, 4.58, 27.7], [6.43, 0.49, 28.09], [1.8, 3.75, 27.96], [3.12, 1.38, 27.83], [1.67, 3.88, 39.62], [3.99, 2.17, 39.62], [4.06, 4.69, 38.17], [1.81, 6.36, 38.45], [3.97, 2.18, 36.8], [1.69, 3.87, 36.8], [1.81, 6.36, 35.35], [4.06, 4.69, 35.33], [1.69, 3.87, 33.87], [3.96, 2.19, 33.87], [4.07, 4.71, 32.39], [1.81, 6.37, 32.45], [3.96, 2.21, 31.03], [1.65, 3.87, 31.02], [1.75, 6.42, 29.53], [4.02, 4.8, 29.5], [6.18, 0.54, 39.62], [-0.52, 5.51, 39.62], [1.59, 1.35, 38.17], [-0.66, 3.02, 38.45], [-0.55, 5.52, 36.8], [6.2, 0.53, 36.8], [-0.66, 3.02, 35.35], [1.59, 1.35, 35.33], [6.2, 0.53, 33.87], [-0.55, 5.52, 33.86], [1.59, 1.36, 32.41], [-0.67, 3.03, 32.47], [-0.55, 5.55, 31.01], [6.18, 0.53, 30.91], [-0.73, 3.08, 29.58], [1.48, 1.35, 29.54]], "largest_force_eV_per_A": 0.015}, "notes_on_the_results": {"warnings": ["The Fermi level has reached r²SCAN's own conduction band, whose carriers hold it back, so the barriers are less sure. The edges are read just behind the relaxed atoms.", "A negative barrier's size isn't reliable, since the edges were corrected after the charge had settled, and the k-mesh misses the band's extremum. It means that there is little or no barrier, and that the other is about the gap."]}, "run_times": ["structure search with the learned potential PET-MAD and D3 (76 atoms): 254 s on 16 vCPUs (AMD EPYC).", "r²SCAN+rVV10 potentials and edges of a bulk crystal in our DFT code (8 atoms): 7 s on 16 vCPUs (AMD EPYC).", "HSE06 band edges of a bulk crystal in our DFT code (8 atoms): 20 s on 16 vCPUs (AMD EPYC).", "r²SCAN+rVV10 relaxation of a slab in our DFT code, 5 runs (32 to 76 atoms): 31 to 544 s each on 16 vCPUs (AMD EPYC, Intel Xeon).", "r²SCAN+rVV10 single point of a slab in our DFT code, 5 runs (32 to 76 atoms): 16 to 302 s each on 16 vCPUs (AMD EPYC)."]}